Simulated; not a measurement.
{"series": "Adsorption of compounds of C on Mo(110), with half a layer of O in threefold hollows (2×1)", "what_changes": "the ligands", "about": "These values are gathered from the members' own records, and the series may have further members that aren't given here. A pair of members is compared in the methods that have both. The methods disagree on it if two put it in opposite orders, each by more than any stated margin, and it's otherwise too close to tell if one is within that margin. Signs are counted likewise. A percentage is null where the mean size is within the margin. Agreement between methods doesn't show that they're right.", "quantities": [{"quantity": "adsorption energy, in eV", "methods_and_checks": ["Plane-wave PAW DFT, with one adsorbate in a periodic slab's cell. A learned potential proposed the poses, r²SCAN+rVV10 relaxed the best, and the other functionals took its lowest structure, which they relaxed again on metals and left as it was elsewhere, so another form may be lower in them. Each value is for the lowest structure found in which the adsorbate stays whole, counted from the clean slab and the free adsorbate, and is negative for binding. A member that reacted in every start, or in effect in its lowest structure, is missing. Reactions weren't searched for and no barrier was calculated, so a member with no remark on a lower product may be only metastable too. Members can also differ in their cell, as each one's coverage shows, and unlike surfaces in their slab's thickness and in how fully they're ended."], "members": [{"member": "CH4", "note": "0.9 per nm²; no bond to the surface; its class is unchecked against measurements", "r²SCAN+rVV10": -0.21, "rev-vdW-DF2": -0.16, "vdW-DF2": -0.17}, {"member": "CHF3", "note": "0.9 per nm²; no bond to the surface; its class is unchecked against measurements", "r²SCAN+rVV10": -0.37, "rev-vdW-DF2": -0.26, "vdW-DF2": -0.29}, {"member": "CF4", "note": "0.9 per nm²; no bond to the surface; its class is unchecked against measurements", "r²SCAN+rVV10": -0.27, "rev-vdW-DF2": -0.18, "vdW-DF2": -0.21}], "agreement": {"margin": 0.05, "all methods": {"on_each_member's_sign": {"agree": 3, "disagree": 0}, "on_each_pair's_order": {"agree": 2, "disagree": 0, "too_close_to_tell": 1}}, "rev-vdW-DF2 against r²SCAN+rVV10": {"on_each_member's_sign": {"agree": 3, "disagree": 0}, "on_each_pair's_order": {"agree": 2, "disagree": 0, "too_close_to_tell": 1}, "mean_difference": 0.0833, "mean_absolute_difference_as_percent_of_the_mean_size": 29.4, "mean_absolute_difference_in_changes_between_members_as_percent_of_their_mean_size": 37.5}, "vdW-DF2 against r²SCAN+rVV10": {"on_each_member's_sign": {"agree": 3, "disagree": 0}, "on_each_pair's_order": {"agree": 2, "disagree": 0, "too_close_to_tell": 1}, "mean_difference": 0.06, "mean_absolute_difference_as_percent_of_the_mean_size": 21.2, "mean_absolute_difference_in_changes_between_members_as_percent_of_their_mean_size": 25.0}}}]}